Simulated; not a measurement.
{"material": "I-42d CuAlS₂(101) on P-4m2 AlInP₂(100) [zincblende (110)]", "family": "junctions of semiconductors and insulators", "design": {"substrate": "AlInP2", "film": "CuAlS2", "fit": 1}, "method": "One abrupt interface between two stoichiometric slabs in vacuum, at 0 K, with the film strained to the substrate. Indices are on the axes of each space group's standard setting. Each crystal was relaxed beforehand in r²SCAN+rVV10 in VASP. The learned potential PET-MAD ranked its faces and endings, and with D3 chose the arrangement, and but for magnetic metals and some other magnets set the film's thinning and inner displacements and each slab's far face, which DFT holds as they are. r²SCAN+rVV10 in our DFT code (PAW, 480 eV, dipole correction) relaxed up to 6 Å on each side of the interface, and the same atoms of each slab alone, for up to three pairs of endings. The values are those of the pair with the highest work of separation less the cost of its two cuts, which is the potential's less what the bare slabs gain in DFT. Band edges are those of the unstrained bulk crystals in HSE06, plus any spin–orbit shift from r²SCAN in VASP, lined up by the atoms' potentials in each slab's middle, and followed to the interface along any field there.", "check_against_measurements": {"summary": "The valence offsets were compared with published measurements on 103 pairs, whatever face was measured, and the conduction offsets on 40, many of them derived from measured gaps. They were 0.91 and 0.93 eV off (root mean square). Half of the valence offsets were within 0.38 eV, but 19 missed by over 1 eV, and the worst by 3.9 eV. Sorted afterwards, those with a face that is said to be made neutral by a partly filled plane, or with a warning of a field, did no better than predicting no change, and those with a gap of over 6 eV were about 1.2 eV off. The work and the dipole are unchecked. About a fifth of the library was added after this comparison: most of its magnets, ordered alloys and semimetals, every crystal of over 24 atoms, and those with Pr, Nd or a noble gas.", "properties": {"valence offset": {"bar": "missed, with a mean error in a change of 0.92 eV, against a bar of 0.35 and 1.76 for predicting no change", "least_change_taken_as_resolved": "0.95 eV"}, "conduction offset": {"bar": "missed, with a mean error in a change of 0.70 eV, against a bar of 0.35 and 1.42 for predicting no change", "least_change_taken_as_resolved": "0.95 eV"}}}, "known_limit": "Our DFT code often warns that a k-mesh, which is shifted off Γ, lacks the crystal's symmetry. For 107 bulk crystals with that warning, the HSE06 gaps were within 0.1 eV of VASP's. Its effect on the slabs is untested.", "warnings": ["Under this face, AlInP₂'s ordered cell has planes with unlike shares of In and Al, where a random alloy's are alike. So its bare levels and the values belong to this ordering and ending, and needn't be the alloy's.", "AlInP₂ is a small ordered cell, which stands for a crystal whose mixed atoms are usually disordered. Its gap and band edges may differ from a random one's by a few tenths of an eV.", "Nothing tests how far the two crystals would react in time, or whether this interface could be grown. Other faces, endings or oxygen contents can give very different values."], "substrate": {"formula": "AlInP2", "space_group": "P-4m2", "lattice_lengths_A": [4.0, 4.0, 5.688], "face": "(100)", "cells_in_the_ending": 1, "outer_planes_before_relaxing": "AlP, InP at 2.0 Å", "on_the_relaxed_bare_face": "each element's outermost atom lies at a depth of 0.0 Å for P, 0.7 Å for Al and 2.1 Å for In", "hse06_gap_eV": 2.19, "r2scan_rvv10_gap_without_spin_orbit_coupling_eV": 1.84, "spin_orbit_coupling_included": true, "bare_ionisation_energy_eV": 5.94, "bare_electron_affinity_eV": 3.75}, "film": {"formula": "CuAlS2", "space_group": "I-42d", "lattice_lengths_A": [5.277, 5.277, 10.446], "face": "(101)", "cells_in_the_ending": 1, "outer_planes_before_relaxing": "Cu, S at 0.6 Å, Cu at 1.2 Å, S at 1.8 Å", "on_the_relaxed_bare_face": "each element's outermost atom lies at a depth of 0.0 Å for S, 0.6 Å for Cu and 2.0 Å for Al", "note": "The lattice lengths are the unstrained crystal's, and the bare levels the strained film's.", "hse06_gap_eV": 3.14, "r2scan_rvv10_gap_without_spin_orbit_coupling_eV": 2.24, "spin_orbit_coupling_included": true, "bare_ionisation_energy_eV": 6.23, "bare_electron_affinity_eV": 3.09}, "fit": "3 cells of CuAlS₂(101) on 4 of AlInP₂(100), with [13-1] along [021], in 91.0 Å² and 176 atoms; the film is strained by +1.1% and −2.8% in the plane and +0.6% along its normal", "values": {"valence_offset_eV": -0.27, "conduction_offset_eV": 0.68, "work_of_separation_J_per_m2": 1.12, "shortest_distance_across_A": 2.18, "interface_dipole_eV": 0.01, "alignment": "straddling (type I), with the lower conduction edge in AlInP₂ and the higher valence edge in AlInP₂"}, "standard_errors": {}, "definitions": {"valence_offset_eV": "The film's valence edge less the substrate's.", "conduction_offset_eV": "The film's conduction edge less the substrate's.", "work_of_separation_J_per_m2": "The energy to part the interface into two relaxed slabs, with the film still strained.", "shortest_distance_across_A": "The shortest distance between an atom of the substrate and one of the film.", "interface_dipole_eV": "How far joining raises the film's levels against the substrate's, from where a common vacuum level puts them."}, "search": ["the learned potential PET-MAD, with D3's dispersion, relaxed 64 placings of 4 pairs of endings, and has a work of separation of 1.14 J/m² for this one", "AlInP₂ ends, before relaxing and in one cell of its face, in AlP, InP at 2.0 Å", "CuAlS₂ ends, before relaxing and in one cell of its face, in Cu, S at 0.6 Å, Cu at 1.2 Å, S at 1.8 Å", "AlInP₂'s indices are on its ordered cell's axes, and its (100) is the (110) face of its parent zincblende"], "other_endings": ["in the same DFT with CuAlS₂ ending in S, Al at 0.6 Å, S at 1.1 Å, Al at 1.7 Å, which ranks 0.05 J/m² behind: valence offset −0.26 eV, conduction offset +0.69 eV, dipole +0.27 eV and work of separation 1.07 J/m², with a bare ionisation energy of 6.47 eV for CuAlS₂ and Al–P nearest across (its joined cell's furthest atom, of Al, moved 0.46 Å)", "in the same DFT with AlInP₂ ending in InP, AlP at 2.0 Å, which ranks 0.20 J/m² behind: valence offset −0.26 eV, conduction offset +0.69 eV, dipole +0.19 eV and work of separation 0.93 J/m², with a bare ionisation energy of 5.78 eV for AlInP₂ and Cu–P nearest across (its joined cell's furthest atom, of Cu, moved 0.91 Å)"], "bonding": "shortest distance across 2.18 Å (Cu–P, the film's atom first); contacts within 1.17 times their covalent radii and 0.7 Å of both atoms' shortest: Cu–P 6.6 per nm² at 2.18–2.41 Å, S–Al 3.3 per nm² at 2.28–2.37 Å, Cu–Al 3.3 per nm² at 2.64–2.96 Å", "structure": {"cell_A": [[7.999, 5.688, 0.0], [-7.999, 5.688, 0.0], [0.0, 0.0, 51.2]], "symbols": "In P Al P In P Al P In P Al P In P Al P In P Al P In P Al P In P Al P In P Al P In P Al P In P Al P In P Al P In P Al P In P Al P In P Al P In P Al P In P Al P In P Al P In P Al P In P Al P In P Al P S Al S Al S Cu S Cu S Al S Al S Cu S Cu S Al S Al S Cu S Cu S Al S Al S Cu S Cu S Al S Al S Cu S Cu S Al S Al S Cu S Cu S Al S Al S Cu S Cu S Al S Al S Cu S Cu S Al S Al S Cu S Cu S Al S Al S Cu S Cu S Al S Al S Cu S Cu S Al S Al S Cu S Cu", "substrate_atoms": 80, "positions_from_the_learned_potential_A": [[-4.01, 5.27, 7.37], [-2.0, 9.63, 6.79], [-2.0, 8.51, 8.88], [-4.0, 7.22, 8.93], [-4.0, 5.67, 10.97], [-2.0, 9.79, 10.92], [-2.0, 8.53, 12.94], [-4.0, 7.24, 12.94], [-4.0, 5.69, 14.94], [-2.0, 9.83, 14.94], [-2.0, 8.53, 16.94], [-4.0, 7.24, 16.94], [-4.0, 5.69, 18.94], [-2.0, 9.83, 18.94], [-1.96, 8.52, 20.91], [-3.97, 7.24, 20.94], [-3.93, 5.84, 23.06], [-1.94, 9.83, 22.89], [-1.7, 8.47, 24.78], [-3.86, 7.41, 25.13], [-0.01, 10.95, 7.37], [1.99, 3.94, 6.79], [2.0, 2.82, 8.88], [-0.0, 1.53, 8.93], [0.0, 11.36, 10.97], [2.0, 4.11, 10.92], [2.0, 2.84, 12.94], [0.0, 1.55, 12.94], [0.0, 0.0, 14.94], [2.0, 4.14, 14.94], [2.0, 2.84, 16.94], [0.0, 1.55, 16.94], [0.0, 0.0, 18.94], [2.0, 4.14, 18.94], [2.0, 2.78, 20.88], [-0.03, 1.54, 20.96], [-0.04, 0.1, 23.05], [1.97, 4.0, 22.88], [2.02, 2.8, 24.93], [-0.17, 1.66, 25.09], [-0.01, 5.27, 7.37], [1.99, 9.63, 6.79], [2.0, 8.51, 8.88], [-0.0, 7.22, 8.93], [0.0, 5.67, 10.97], [2.0, 9.79, 10.92], [2.0, 8.53, 12.94], [0.0, 7.24, 12.94], [-0.0, 5.69, 14.94], [2.0, 9.83, 14.94], [2.0, 8.53, 16.94], [0.0, 7.24, 16.94], [-0.0, 5.69, 18.94], [2.0, 9.83, 18.94], [2.01, 8.58, 20.94], [0.03, 7.24, 20.92], [0.02, 5.58, 22.83], [-5.97, 4.31, 22.92], [2.09, 8.22, 24.41], [0.15, 7.08, 24.8], [3.99, 5.27, 7.37], [-2.0, 3.94, 6.79], [-2.0, 2.82, 8.88], [4.0, 7.22, 8.93], [4.0, 5.67, 10.97], [-2.0, 4.11, 10.92], [-2.0, 2.84, 12.94], [4.0, 7.24, 12.94], [4.0, 5.69, 14.94], [-2.0, 4.14, 14.94], [-2.0, 2.84, 16.94], [4.0, 7.24, 16.94], [4.0, 5.69, 18.94], [-2.0, 4.14, 18.94], [-2.04, 2.83, 20.92], [3.97, 7.21, 20.97], [3.95, 5.53, 22.9], [-2.06, 4.17, 22.88], [-2.2, 2.84, 24.82], [3.97, 7.03, 24.91], [4.5, 3.46, 44.41], [3.59, 5.02, 43.25], [-0.79, 6.97, 43.46], [0.5, 2.88, 42.76], [1.76, 4.67, 42.07], [0.35, 6.41, 41.57], [-3.44, 8.06, 40.93], [3.21, 4.13, 40.39], [-0.81, 5.87, 39.69], [3.18, 7.59, 39.15], [1.84, 3.62, 38.55], [0.52, 5.33, 37.95], [1.87, 7.03, 37.4], [3.17, 3.06, 36.77], [-0.77, 4.78, 36.18], [3.16, 6.49, 35.59], [1.87, 2.52, 34.96], [0.52, 4.22, 34.41], [1.84, 5.93, 33.81], [0.52, 7.64, 33.21], [4.54, 3.66, 32.66], [3.17, 5.37, 32.03], [-0.77, 7.12, 31.45], [0.56, 3.19, 30.89], [1.86, 4.93, 30.23], [0.5, 6.62, 29.66], [-3.6, 8.3, 29.13], [3.22, 4.41, 28.5], [-1.01, 6.2, 28.06], [-2.62, 7.74, 27.15], [1.76, 3.98, 26.85], [0.56, 5.78, 26.5], [1.83, 9.15, 44.41], [0.92, 10.71, 43.25], [4.55, 6.97, 43.46], [-2.17, 8.57, 42.76], [-0.9, 10.35, 42.07], [5.68, 6.41, 41.57], [1.89, 8.06, 40.93], [0.54, 9.82, 40.39], [4.52, 5.87, 39.69], [0.52, 1.91, 39.15], [-0.82, 9.31, 38.55], [5.85, 5.33, 37.95], [-0.79, 1.34, 37.4], [0.5, 8.75, 36.77], [4.56, 4.78, 36.18], [0.5, 0.8, 35.59], [-0.79, 8.2, 34.96], [5.85, 4.22, 34.41], [7.18, 5.93, 33.81], [-2.15, 1.95, 33.21], [1.87, 9.34, 32.66], [-7.5, 5.37, 32.03], [4.53, 7.13, 31.47], [-2.18, 8.83, 30.84], [-0.75, 10.51, 30.21], [5.9, 6.58, 29.78], [1.83, 8.26, 28.81], [0.41, 9.97, 28.32], [4.6, 6.13, 28.03], [3.2, 7.72, 26.97], [-1.15, 9.62, 26.72], [6.44, 6.17, 26.49], [-0.83, 3.46, 44.41], [-1.74, 5.02, 43.25], [-6.12, 6.97, 43.46], [3.17, 8.57, 42.76], [-3.57, 4.67, 42.07], [-4.98, 6.41, 41.57], [-0.78, 2.37, 40.93], [-2.13, 4.13, 40.39], [-6.15, 5.87, 39.69], [-2.15, 7.59, 39.15], [-3.49, 3.62, 38.55], [-4.81, 5.33, 37.95], [-3.46, 7.03, 37.4], [-2.17, 3.06, 36.77], [-6.11, 4.78, 36.18], [-2.17, 6.49, 35.59], [-3.46, 2.52, 34.96], [-4.82, 4.22, 34.41], [-3.49, 5.93, 33.81], [-4.81, 7.64, 33.21], [-0.79, 3.66, 32.66], [-2.17, 5.37, 32.03], [1.87, 1.42, 31.46], [3.03, 8.78, 30.74], [-3.52, 4.82, 30.27], [-4.87, 6.53, 29.69], [-0.79, 2.62, 29.15], [-2.13, 4.33, 28.56], [-6.14, 5.98, 27.89], [0.4, 2.0, 27.31], [-3.23, 3.85, 26.69], [-4.3, 5.79, 26.56]], "relaxed_positions_A": [[-4.01, 5.27, 7.37], [-2.0, 9.63, 6.79], [-2.0, 8.51, 8.88], [-4.0, 7.22, 8.93], [-4.0, 5.67, 10.97], [-2.0, 9.79, 10.92], [-2.0, 8.53, 12.94], [-4.0, 7.24, 12.94], [-4.0, 5.69, 14.94], [-2.0, 9.83, 14.94], [-2.0, 8.53, 16.94], [-4.0, 7.24, 16.94], [-4.0, 5.69, 18.94], [-2.0, 9.83, 18.94], [-1.97, 8.52, 20.91], [-3.98, 7.23, 20.95], [-3.93, 5.84, 23.07], [-1.94, 9.83, 22.89], [-1.7, 8.46, 24.78], [-3.86, 7.43, 25.12], [-0.01, 10.95, 7.37], [1.99, 3.94, 6.79], [2.0, 2.82, 8.88], [-0.0, 1.53, 8.93], [0.0, 11.36, 10.97], [2.0, 4.11, 10.92], [2.0, 2.84, 12.94], [0.0, 1.55, 12.94], [0.0, 0.0, 14.94], [2.0, 4.14, 14.94], [2.0, 2.84, 16.94], [0.0, 1.55, 16.94], [0.0, 0.0, 18.94], [2.0, 4.14, 18.94], [2.0, 2.78, 20.89], [-0.02, 1.53, 20.96], [-0.03, 0.09, 23.07], [1.98, 4.01, 22.89], [2.01, 2.82, 24.93], [-0.16, 1.68, 25.1], [-0.01, 5.27, 7.37], [1.99, 9.63, 6.79], [2.0, 8.51, 8.88], [-0.0, 7.22, 8.93], [0.0, 5.67, 10.97], [2.0, 9.79, 10.92], [2.0, 8.53, 12.94], [0.0, 7.24, 12.94], [0.0, 5.69, 14.94], [2.0, 9.83, 14.94], [2.0, 8.53, 16.94], [0.0, 7.24, 16.94], [0.0, 5.69, 18.94], [2.0, 9.83, 18.94], [2.02, 8.57, 20.95], [0.03, 7.24, 20.91], [0.02, 5.58, 22.82], [-5.96, 4.29, 22.93], [2.1, 8.21, 24.44], [0.15, 7.06, 24.81], [3.99, 5.27, 7.37], [-2.0, 3.94, 6.79], [-2.0, 2.82, 8.88], [4.0, 7.22, 8.93], [4.0, 5.67, 10.97], [-2.0, 4.11, 10.92], [-2.0, 2.84, 12.94], [4.0, 7.24, 12.94], [4.0, 5.69, 14.94], [-2.0, 4.14, 14.94], [-2.0, 2.84, 16.94], [4.0, 7.24, 16.94], [4.0, 5.69, 18.94], [-2.0, 4.14, 18.94], [-2.03, 2.83, 20.92], [3.98, 7.2, 20.97], [3.95, 5.55, 22.91], [-2.06, 4.18, 22.88], [-2.2, 2.85, 24.82], [3.99, 7.02, 24.94], [4.5, 3.46, 44.45], [3.59, 5.03, 43.29], [-0.79, 6.98, 43.5], [0.49, 2.89, 42.8], [1.76, 4.67, 42.11], [0.34, 6.41, 41.61], [-3.45, 8.07, 40.97], [3.2, 4.13, 40.43], [-0.82, 5.88, 39.73], [3.18, 7.6, 39.19], [1.84, 3.62, 38.59], [0.51, 5.34, 37.99], [1.87, 7.04, 37.44], [3.16, 3.06, 36.81], [-0.78, 4.78, 36.22], [3.16, 6.5, 35.63], [1.87, 2.52, 35.0], [0.51, 4.22, 34.45], [1.84, 5.94, 33.85], [0.51, 7.65, 33.25], [4.53, 3.66, 32.7], [3.16, 5.38, 32.07], [-0.77, 7.12, 31.48], [0.54, 3.18, 30.91], [1.86, 4.92, 30.26], [0.5, 6.62, 29.69], [-3.6, 8.29, 29.15], [3.21, 4.4, 28.52], [-1.01, 6.2, 28.09], [-2.61, 7.76, 27.15], [1.74, 3.96, 26.88], [0.53, 5.75, 26.51], [1.83, 9.15, 44.45], [0.92, 10.72, 43.29], [4.54, 6.98, 43.5], [-2.17, 8.57, 42.8], [-0.91, 10.36, 42.11], [5.68, 6.41, 41.61], [1.89, 8.07, 40.97], [0.53, 9.82, 40.43], [4.51, 5.88, 39.73], [0.51, 1.91, 39.19], [-0.83, 9.31, 38.59], [5.85, 5.34, 37.99], [-0.8, 1.35, 37.44], [0.49, 8.75, 36.81], [4.55, 4.78, 36.22], [0.49, 0.81, 35.63], [-0.8, 8.21, 35.0], [5.84, 4.22, 34.45], [7.17, 5.94, 33.85], [-2.15, 1.96, 33.25], [1.87, 9.35, 32.7], [-7.5, 5.38, 32.07], [4.54, 7.13, 31.5], [-2.18, 8.83, 30.86], [-0.75, 10.51, 30.23], [5.89, 6.57, 29.8], [1.83, 8.26, 28.85], [0.41, 9.96, 28.35], [4.59, 6.11, 28.05], [3.2, 7.72, 27.03], [-1.13, 9.62, 26.72], [6.44, 6.17, 26.48], [-0.84, 3.46, 44.45], [-1.75, 5.03, 43.29], [-6.12, 6.98, 43.5], [3.16, 8.57, 42.8], [-3.58, 4.67, 42.11], [-4.99, 6.41, 41.61], [-0.78, 2.38, 40.97], [-2.13, 4.13, 40.43], [-6.15, 5.88, 39.73], [-2.16, 7.6, 39.19], [-3.49, 3.62, 38.59], [-4.82, 5.34, 37.99], [-3.46, 7.04, 37.44], [-2.17, 3.06, 36.81], [-6.11, 4.78, 36.22], [-2.17, 6.5, 35.63], [-3.46, 2.52, 35.0], [-4.82, 4.22, 34.45], [-3.49, 5.94, 33.85], [-4.82, 7.65, 33.25], [-0.8, 3.66, 32.7], [-2.17, 5.38, 32.07], [1.87, 1.42, 31.49], [3.05, 8.78, 30.77], [-3.52, 4.83, 30.29], [-4.88, 6.53, 29.71], [-0.81, 2.61, 29.16], [-2.14, 4.33, 28.58], [-6.14, 5.98, 27.91], [0.39, 1.98, 27.33], [-3.24, 3.85, 26.69], [-4.29, 5.81, 26.55]], "largest_force_eV_per_A": 0.028}, "run_times": ["structure search with the learned potential PET-MAD and D3 (176 atoms): 740 s on 16 vCPUs (AMD EPYC).", "r²SCAN+rVV10 potentials and edges of a bulk crystal in our DFT code, 2 runs (4 to 8 atoms): 5 to 6 s each on 16 vCPUs (AMD EPYC).", "HSE06 band edges of a bulk crystal in our DFT code, 2 runs (4 to 8 atoms): 7 to 15 s each on 16 vCPUs (AMD EPYC).", "r²SCAN+rVV10 relaxation of a slab in our DFT code, 7 runs (80 to 176 atoms): 32 to 458 s each on 16 vCPUs (AMD EPYC, Intel Xeon).", "r²SCAN+rVV10 single point of a slab in our DFT code, 7 runs (80 to 176 atoms): 33 to 139 s each on 16 vCPUs (AMD EPYC)."]}